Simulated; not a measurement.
{"material": "R-3m RbNdS₂(10-11) on P2₁/c Ba₃P₁₄(10-1)", "family": "junctions of semiconductors and insulators", "design": {"substrate": "Ba3P14", "film": "RbNdS2", "fit": 1}, "method": "One abrupt interface between two stoichiometric slabs in vacuum, at 0 K, with the film strained to the substrate. Indices are on the axes of each space group's standard setting. Each crystal was relaxed beforehand in r²SCAN+rVV10 in VASP. The learned potential PET-MAD ranked its faces and endings, and with D3 chose the arrangement, and but for magnetic metals and some other magnets set the film's thinning and inner displacements and each slab's far face, which DFT holds as they are. r²SCAN+rVV10 in our DFT code (PAW, 480 eV, dipole correction) relaxed up to 6 Å on each side of the interface, and the same atoms of each slab alone, for up to three pairs of endings. The values are those of the pair with the highest work of separation less the cost of its two cuts, which is the potential's less what the bare slabs gain in DFT. Band edges are those of the unstrained bulk crystals in HSE06, plus any spin–orbit shift from r²SCAN in VASP, lined up by the atoms' potentials in each slab's middle, and followed to the interface along any field there.", "check_against_measurements": {"summary": "The valence offsets were compared with published measurements on 103 pairs, whatever face was measured, and the conduction offsets on 40, many of them derived from measured gaps. They were 0.91 and 0.93 eV off (root mean square). Half of the valence offsets were within 0.38 eV, but 19 missed by over 1 eV, and the worst by 3.9 eV. Sorted afterwards, those with a face that is said to be made neutral by a partly filled plane, or with a warning of a field, did no better than predicting no change, and those with a gap of over 6 eV were about 1.2 eV off. The work and the dipole are unchecked. About a fifth of the library was added after this comparison: most of its magnets, ordered alloys and semimetals, every crystal of over 24 atoms, and those with Pr, Nd or a noble gas.", "properties": {"valence offset": {"bar": "missed, with a mean error in a change of 0.92 eV, against a bar of 0.35 and 1.76 for predicting no change", "least_change_taken_as_resolved": "0.95 eV"}, "conduction offset": {"bar": "missed, with a mean error in a change of 0.70 eV, against a bar of 0.35 and 1.42 for predicting no change", "least_change_taken_as_resolved": "0.95 eV"}}}, "warnings": ["The 4f electrons of Nd are held in the core, as for a trivalent atom, by pslibrary's PAW files with an added f projector that was set by agreement with VASP.", "Only those faces of Ba₃P₁₄ that have small cells were tried, so it may have one of lower energy.", "In real RbNdS₂, 4f levels can lie inside this gap, which may then be narrower, and neither code has them.", "Nothing tests how far the two crystals would react in time, or whether this interface could be grown. Other faces, endings or oxygen contents can give very different values."], "caution": "Some of these results are doubtful; see the notes after them.", "substrate": {"formula": "Ba3P14", "space_group": "P2_1/c", "lattice_lengths_A": [6.536, 12.994, 11.892], "face": "(10-1)", "cells_in_the_ending": 1, "outer_planes_before_relaxing": "P, P at 0.4 Å, Ba at 0.8 Å, P₂ at 1.8 Å (the cut goes through a plane of P₅, and leaves it partly filled, with P)", "on_the_relaxed_bare_face": "each element's outermost atom lies at a depth of 0.0 Å for P and 1.2 Å for Ba", "hse06_gap_eV": 2.43, "r2scan_rvv10_gap_without_spin_orbit_coupling_eV": 1.98, "spin_orbit_coupling_included": true, "bare_ionisation_energy_eV": 5.18, "bare_electron_affinity_eV": 2.74}, "film": {"formula": "RbNdS2", "space_group": "R-3m", "lattice_lengths_A": [4.196, 4.196, 22.913], "face": "(10-11)", "cells_in_the_ending": 2, "outer_planes_before_relaxing": "Rb, S₂ at 0.8 Å, Nd₂ at 1.8 Å, S₂ at 2.8 Å", "on_the_relaxed_bare_face": "each element's outermost atom lies at a depth of 0.0 Å for Rb, 0.9 Å for S and 2.0 Å for Nd", "note": "The lattice lengths are the unstrained crystal's, and the bare levels the strained film's.", "hse06_gap_eV": 3.08, "r2scan_rvv10_gap_without_spin_orbit_coupling_eV": 2.53, "spin_orbit_coupling_included": true, "bare_ionisation_energy_eV": 4.92, "bare_electron_affinity_eV": 1.84}, "fit": "4 cells of RbNdS₂(10-11) on 1 of Ba₃P₁₄(10-1), with [2-31-1] along [101], in 129.8 Å² and 198 atoms; the film is strained by +2.4% and −2.4% in the plane and +0.0% along its normal", "values": {"valence_offset_eV": -0.62, "conduction_offset_eV": 0.02, "work_of_separation_J_per_m2": 0.58, "shortest_distance_across_A": 2.98, "interface_dipole_eV": -0.88, "alignment": "between types I and II, as the two conduction edges are nearly level"}, "standard_errors": {}, "definitions": {"valence_offset_eV": "The film's valence edge less the substrate's.", "conduction_offset_eV": "The film's conduction edge less the substrate's.", "work_of_separation_J_per_m2": "The energy to part the interface into two relaxed slabs, with the film still strained.", "shortest_distance_across_A": "The shortest distance between an atom of the substrate and one of the film.", "interface_dipole_eV": "How far joining raises the film's levels against the substrate's, from where a common vacuum level puts them."}, "search": ["the learned potential PET-MAD, with D3's dispersion, relaxed 32 placings, and has a work of separation of 0.58 J/m² for this one", "Ba₃P₁₄ ends, before relaxing and in one cell of its face, in P, P at 0.4 Å, Ba at 0.8 Å, P₂ at 1.8 Å (the cut goes through a plane of P₅, and leaves it partly filled, with P)", "RbNdS₂(10-11) is made neutral by a partly filled outer plane, and ends, before relaxing and in 2 cells of its face, in Rb, S₂ at 0.8 Å, Nd₂ at 1.8 Å, S₂ at 2.8 Å", "the potential has no spin, and was given La in place of Nd"], "other_endings": [], "bonding": "shortest distance across 2.98 Å (S–Ba, the film's atom first); contacts within 1.17 times their covalent radii and 0.7 Å of both atoms' shortest: S–Ba 3.1 per nm² at 2.98–3.63 Å, Nd–P 1.5 per nm² at 3.02–3.35 Å, Rb–P 3.1 per nm² at 3.24–3.82 Å", "structure": {"cell_A": [[9.986, 0.0, 0.0], [0.0, 12.994, 0.0], [0.0, 0.0, 57.6]], "symbols": "P P Ba P P P P P Ba P P P P P P P Ba Ba P P P P P P P Ba P P P P P P P Ba Ba P P P P P P P Ba P P P P P P P Ba Ba P P P P P P P Ba P P P P P P P Ba Ba P P P P P P P Ba P P P P P P P Ba Ba P P P P P P P Ba P P P P P Ba P P Rb S S Nd Nd S S Rb Rb S S Nd Nd S S Rb Rb S S Nd Nd S S Rb Rb S S Nd Nd S S Rb Rb S S Nd Nd S S Rb Rb S S Nd Nd S S Rb Rb S S Nd Nd S S Rb Rb S S Nd Nd S S Rb Rb S S Nd Nd S S Rb Rb S S Nd Nd S S Rb Rb S S Nd Nd S S Rb Rb S S Nd Nd S S Rb", "substrate_atoms": 102, "positions_from_the_learned_potential_A": [[2.06, 5.46, 7.02], [2.89, 3.46, 7.4], [9.08, 4.78, 8.24], [4.71, 3.88, 8.55], [1.55, 2.73, 8.98], [2.1, 6.17, 9.03], [8.72, 8.34, 9.21], [6.65, 7.5, 9.43], [9.95, 12.92, 10.0], [3.83, 5.17, 10.01], [6.99, 0.93, 10.25], [1.7, 4.38, 10.4], [8.32, 6.6, 10.63], [8.81, 10.0, 10.57], [7.95, 2.84, 10.74], [5.65, 8.83, 10.79], [3.97, 2.03, 11.18], [1.33, 8.31, 11.72], [9.69, 2.36, 12.0], [7.35, 9.34, 12.06], [6.57, 3.61, 12.25], [6.95, 0.13, 12.26], [3.65, 11.07, 12.38], [8.29, 7.41, 12.6], [1.54, 11.88, 12.66], [5.14, 6.48, 12.96], [8.66, 1.06, 13.38], [1.96, 5.66, 13.57], [6.59, 1.92, 13.61], [3.25, 12.89, 13.68], [3.72, 9.43, 13.81], [2.86, 3.7, 13.95], [0.6, 10.6, 14.1], [8.87, 4.54, 14.37], [6.34, 11.03, 14.92], [4.63, 4.1, 15.19], [2.36, 10.2, 15.34], [1.5, 2.93, 15.48], [1.98, 6.39, 15.6], [8.62, 8.42, 15.68], [3.27, 12.17, 15.7], [6.5, 7.6, 15.93], [0.1, 0.0, 16.28], [3.69, 5.39, 16.63], [6.92, 0.83, 16.85], [1.57, 4.57, 16.88], [8.21, 6.6, 16.95], [8.69, 10.06, 17.08], [7.83, 2.8, 17.22], [5.57, 8.89, 17.36], [3.85, 1.96, 17.63], [1.32, 8.46, 18.19], [9.59, 2.39, 18.45], [7.33, 9.29, 18.6], [6.47, 3.56, 18.74], [6.94, 0.11, 18.87], [3.6, 11.07, 18.94], [8.24, 7.32, 18.97], [1.48, 11.89, 19.19], [5.07, 6.5, 19.54], [8.66, 1.1, 19.89], [1.9, 5.67, 20.12], [6.54, 1.92, 20.14], [3.2, 12.89, 20.22], [3.67, 9.43, 20.34], [2.81, 3.7, 20.48], [0.55, 10.6, 20.63], [8.82, 4.54, 20.9], [6.29, 11.03, 21.45], [4.57, 4.1, 21.72], [2.31, 10.2, 21.87], [1.45, 2.93, 22.01], [1.94, 6.36, 22.16], [8.64, 8.41, 22.15], [3.2, 12.17, 22.25], [6.56, 7.55, 22.44], [9.97, 12.97, 22.87], [3.66, 5.38, 23.21], [6.79, 1.03, 23.08], [1.53, 4.55, 23.45], [8.3, 6.6, 23.48], [8.67, 10.07, 23.53], [7.72, 2.88, 23.87], [5.59, 8.8, 23.9], [3.78, 1.85, 24.06], [1.28, 8.48, 24.53], [9.37, 2.21, 25.15], [7.38, 9.28, 25.09], [6.26, 3.41, 25.42], [6.65, 12.95, 24.91], [3.17, 10.98, 25.41], [8.34, 7.34, 25.5], [1.0, 11.44, 26.08], [5.36, 6.56, 26.33], [8.31, 0.69, 26.22], [6.21, 1.55, 26.48], [2.73, 12.61, 26.88], [3.73, 9.29, 26.63], [0.58, 9.87, 27.53], [6.3, 11.29, 27.64], [2.56, 9.67, 28.41], [3.21, 11.73, 28.79], [5.71, 7.1, 50.58], [2.69, 6.87, 49.64], [5.09, 10.09, 49.68], [0.23, 6.14, 48.64], [7.64, 2.93, 48.59], [7.41, 5.74, 47.84], [4.93, 2.41, 47.77], [4.18, 5.59, 46.97], [6.72, 8.92, 46.99], [0.93, 5.56, 45.98], [3.44, 8.83, 45.97], [8.21, 5.08, 45.08], [5.73, 1.82, 45.07], [5.57, 4.51, 44.06], [8.06, 7.76, 44.06], [2.38, 4.46, 43.23], [4.87, 7.71, 43.23], [9.17, 4.42, 42.4], [6.68, 1.17, 42.4], [6.51, 3.83, 41.43], [9.01, 7.08, 41.43], [3.86, 3.24, 40.47], [6.35, 6.49, 40.47], [5.66, 9.69, 39.64], [3.16, 6.45, 39.64], [7.47, 3.15, 38.81], [9.96, 6.4, 38.81], [4.81, 2.56, 37.85], [7.3, 5.81, 37.85], [7.14, 8.47, 36.88], [4.65, 5.22, 36.88], [3.95, 8.43, 36.05], [1.46, 5.18, 36.05], [5.76, 1.89, 35.22], [8.26, 5.13, 35.22], [8.14, 7.82, 34.19], [5.61, 4.55, 34.22], [5.44, 7.3, 33.17], [2.96, 4.11, 33.22], [2.28, 7.32, 32.15], [4.73, 10.53, 31.87], [9.07, 7.05, 31.48], [6.51, 3.82, 31.53], [6.37, 6.53, 30.66], [3.76, 3.36, 30.62], [4.13, 5.73, 29.12], [6.78, 8.68, 29.02], [0.88, 6.1, 28.35], [0.72, 0.61, 50.58], [7.68, 0.38, 49.64], [0.1, 3.59, 49.68], [5.22, 12.64, 48.64], [2.64, 9.42, 48.59], [2.42, 12.24, 47.84], [9.92, 8.91, 47.77], [9.17, 12.09, 46.97], [1.72, 2.42, 46.99], [5.93, 12.06, 45.98], [8.44, 2.33, 45.97], [3.22, 11.58, 45.08], [0.73, 8.31, 45.07], [0.57, 11.0, 44.06], [3.07, 1.26, 44.06], [7.37, 10.96, 43.23], [9.87, 1.21, 43.23], [4.18, 10.91, 42.4], [1.68, 7.67, 42.4], [1.52, 10.33, 41.43], [4.02, 0.58, 41.43], [8.85, 9.74, 40.47], [1.36, 12.99, 40.47], [0.67, 3.2, 39.64], [8.16, 12.94, 39.64], [2.47, 9.65, 38.81], [4.97, 12.9, 38.81], [9.8, 9.06, 37.85], [2.31, 12.31, 37.85], [2.15, 1.98, 36.88], [9.64, 11.72, 36.88], [8.95, 1.93, 36.05], [6.45, 11.68, 36.05], [0.77, 8.38, 35.22], [3.26, 11.63, 35.22], [3.07, 1.32, 34.21], [0.58, 11.08, 34.21], [0.39, 0.81, 33.28], [7.92, 10.45, 33.16], [7.1, 0.64, 32.43], [9.72, 3.96, 32.44], [3.89, 0.74, 31.57], [1.45, 10.47, 31.61], [1.16, 0.2, 30.56], [8.95, 9.82, 30.48], [8.45, 12.47, 29.78], [1.22, 2.89, 29.65], [8.16, 2.72, 28.79]], "relaxed_positions_A": [[2.06, 5.46, 7.02], [2.89, 3.46, 7.4], [9.08, 4.78, 8.24], [4.71, 3.88, 8.55], [1.55, 2.73, 8.98], [2.1, 6.17, 9.03], [8.72, 8.34, 9.21], [6.65, 7.5, 9.43], [9.95, 12.92, 10.0], [3.83, 5.17, 10.01], [6.99, 0.93, 10.25], [1.7, 4.38, 10.4], [8.32, 6.6, 10.63], [8.81, 10.0, 10.57], [7.95, 2.84, 10.74], [5.65, 8.83, 10.79], [3.97, 2.03, 11.18], [1.33, 8.31, 11.72], [9.69, 2.36, 12.0], [7.35, 9.34, 12.06], [6.57, 3.61, 12.25], [6.95, 0.13, 12.26], [3.65, 11.07, 12.38], [8.29, 7.41, 12.6], [1.54, 11.88, 12.66], [5.14, 6.48, 12.96], [8.66, 1.06, 13.38], [1.96, 5.66, 13.57], [6.59, 1.92, 13.61], [3.25, 12.89, 13.68], [3.72, 9.43, 13.81], [2.86, 3.7, 13.95], [0.6, 10.6, 14.1], [8.87, 4.54, 14.37], [6.34, 11.03, 14.92], [4.63, 4.1, 15.19], [2.36, 10.2, 15.34], [1.5, 2.93, 15.48], [1.98, 6.39, 15.6], [8.62, 8.42, 15.68], [3.27, 12.17, 15.7], [6.5, 7.6, 15.93], [0.1, 0.0, 16.28], [3.69, 5.39, 16.63], [6.92, 0.83, 16.85], [1.57, 4.57, 16.88], [8.21, 6.6, 16.95], [8.69, 10.06, 17.08], [7.83, 2.8, 17.22], [5.57, 8.89, 17.36], [3.85, 1.96, 17.63], [1.32, 8.46, 18.19], [9.59, 2.39, 18.45], [7.33, 9.29, 18.6], [6.47, 3.56, 18.74], [6.94, 0.11, 18.87], [3.6, 11.07, 18.94], [8.24, 7.32, 18.97], [1.48, 11.89, 19.19], [5.07, 6.5, 19.54], [8.66, 1.1, 19.89], [1.9, 5.67, 20.12], [6.54, 1.92, 20.14], [3.2, 12.89, 20.22], [3.67, 9.43, 20.34], [2.81, 3.7, 20.48], [0.55, 10.6, 20.63], [8.82, 4.54, 20.9], [6.29, 11.03, 21.45], [4.57, 4.1, 21.72], [2.31, 10.2, 21.87], [1.45, 2.93, 22.01], [1.95, 6.37, 22.15], [8.62, 8.38, 22.14], [3.2, 12.17, 22.25], [6.52, 7.54, 22.49], [9.98, 12.98, 22.86], [3.67, 5.39, 23.2], [6.78, 1.02, 23.1], [1.54, 4.56, 23.44], [8.28, 6.59, 23.49], [8.7, 10.06, 23.5], [7.71, 2.9, 23.85], [5.62, 8.83, 23.96], [3.79, 1.84, 24.1], [1.29, 8.47, 24.54], [9.36, 2.23, 25.13], [7.43, 9.29, 25.11], [6.27, 3.46, 25.42], [6.63, 12.97, 24.94], [3.13, 11.0, 25.41], [8.36, 7.33, 25.51], [0.94, 11.42, 26.15], [5.39, 6.61, 26.44], [8.32, 0.72, 26.22], [6.21, 1.61, 26.49], [2.66, 12.62, 26.89], [3.74, 9.32, 26.63], [0.58, 9.83, 27.6], [6.35, 11.29, 27.67], [2.59, 9.69, 28.43], [3.2, 11.75, 28.8], [5.68, 7.14, 50.45], [2.65, 6.91, 49.52], [5.06, 10.13, 49.55], [0.19, 6.18, 48.52], [7.6, 2.96, 48.47], [7.37, 5.78, 47.72], [4.9, 2.45, 47.65], [4.14, 5.63, 46.85], [6.68, 8.95, 46.86], [0.9, 5.6, 45.86], [3.41, 8.86, 45.85], [8.18, 5.12, 44.95], [5.69, 1.85, 44.94], [5.53, 4.54, 43.93], [8.03, 7.79, 43.93], [2.34, 4.5, 43.1], [4.84, 7.75, 43.1], [9.14, 4.45, 42.27], [6.64, 1.2, 42.27], [6.48, 3.86, 41.31], [8.98, 7.11, 41.31], [3.82, 3.28, 40.34], [6.32, 6.53, 40.34], [5.63, 9.73, 39.51], [3.13, 6.48, 39.51], [7.43, 3.19, 38.68], [9.93, 6.44, 38.68], [4.77, 2.6, 37.72], [7.27, 5.85, 37.72], [7.11, 8.51, 36.76], [4.61, 5.26, 36.76], [3.92, 8.47, 35.93], [1.42, 5.22, 35.93], [5.73, 1.92, 35.09], [8.22, 5.17, 35.09], [8.13, 7.85, 34.13], [5.6, 4.57, 34.17], [5.45, 7.31, 33.15], [2.96, 4.11, 33.2], [2.28, 7.33, 32.11], [4.71, 10.53, 31.84], [9.06, 7.06, 31.47], [6.5, 3.85, 31.52], [6.37, 6.55, 30.72], [3.75, 3.37, 30.68], [4.17, 5.71, 29.17], [6.78, 8.69, 29.06], [0.91, 6.11, 28.41], [0.68, 0.64, 50.45], [7.65, 0.41, 49.52], [0.06, 3.63, 49.55], [5.19, 12.67, 48.52], [2.61, 9.46, 48.47], [2.38, 12.27, 47.72], [9.89, 8.95, 47.65], [9.13, 12.12, 46.85], [1.69, 2.46, 46.86], [5.89, 12.09, 45.86], [8.4, 2.37, 45.85], [3.18, 11.62, 44.95], [0.7, 8.35, 44.94], [0.54, 11.04, 43.93], [3.04, 1.3, 43.93], [7.33, 11.0, 43.1], [9.83, 1.25, 43.1], [4.15, 10.95, 42.27], [1.65, 7.7, 42.27], [1.49, 10.36, 41.31], [3.98, 0.62, 41.31], [8.82, 9.77, 40.34], [1.33, 13.02, 40.34], [0.63, 3.23, 39.51], [8.12, 12.98, 39.51], [2.44, 9.68, 38.68], [4.94, 12.93, 38.68], [9.77, 9.1, 37.72], [2.28, 12.34, 37.72], [2.12, 2.01, 36.76], [9.61, 11.76, 36.76], [8.91, 1.97, 35.93], [6.42, 11.71, 35.93], [0.73, 8.42, 35.09], [3.23, 11.67, 35.09], [3.06, 1.33, 34.14], [0.57, 11.11, 34.14], [0.43, 0.81, 33.23], [7.93, 10.47, 33.12], [7.12, 0.66, 32.36], [9.72, 3.96, 32.38], [3.91, 0.75, 31.55], [1.44, 10.46, 31.59], [1.21, 0.17, 30.57], [8.94, 9.83, 30.53], [8.54, 12.45, 29.77], [1.26, 2.84, 29.66], [8.18, 2.71, 28.82]], "largest_force_eV_per_A": 0.052}, "notes_on_the_results": {"warnings": ["Ba₃P₁₄'s bare levels, and so the dipole, are those of its partly filled plane, and may be far from a real surface's. So may the line-up, where the crystals hardly bond.", "RbNdS₂'s bare levels, and so the dipole, are those of its partly filled plane, and may be far from a real surface's. So may the line-up, where the crystals hardly bond.", "The joined cell has rearranged, moving an atom of Rb in RbNdS₂ by 3.7 Å, and another search could end elsewhere."]}, "run_times": ["structure search with the learned potential PET-MAD and D3 (198 atoms): 484 s on 16 vCPUs (AMD EPYC).", "r²SCAN+rVV10 potentials and edges of a bulk crystal in our DFT code, 2 runs (4 to 34 atoms): 6 to 13 s each on 16 vCPUs (AMD EPYC).", "HSE06 band edges of a bulk crystal in our DFT code (34 atoms): 10 s on 60 vCPUs (AMD EPYC).", "HSE06 band edges of a bulk crystal in our DFT code (4 atoms): 14 s on 16 vCPUs (AMD EPYC).", "r²SCAN+rVV10 relaxation of a slab in our DFT code, 3 runs (96 to 198 atoms): 106 to 1,073 s each on 16 vCPUs (AMD EPYC, Intel Xeon).", "r²SCAN+rVV10 single point of a slab in our DFT code, 3 runs (96 to 198 atoms): 33 to 361 s each on 16 vCPUs (AMD EPYC, Intel Xeon)."]}